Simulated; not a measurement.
{"reaction": "RuH2(PF3)3 + Si2H6 → RuH2(SiH3)2(PF3)3", "what": "Oxidative addition in the gas: the metal inserts into the Si–SiH3 bond of Si2H6.", "about": "One reaction of two uncharged molecules in the gas. The first is a precursor for atomic layer or chemical vapour deposition, a fragment of one or the product of its earlier exchanges, and the other a co-reactant, etchant, by-product or radical that it may meet. Such reactions run where doses overlap, and are only analogues of those on a surface. The reaction was listed by rule, so the same pair may react faster in another way, and its molecules may never have been made. Each is taken as a monomer, though some, such as BH3 and many of Al's, dimerise. Formulas show which atoms are joined, and no multiple bonds.", "method": {"program": "PySCF 2.15.1, in Gaussian basis sets with density fitting. Elements beyond Kr have scalar-relativistic core potentials, and lighter ones no relativity.", "search": "The learned potential OrbMol-v2 searched each molecule's shapes, conformers and spins. It sought the path from random guesses with the bonds half made, and by drawing the free molecules together, and followed each saddle down on both sides. Isomers of one complex are taken to interconvert freely.", "structures": "The lowest few forms of each molecule and the lowest path's saddles were relaxed in ωB97X-D3(BJ), in def2-TZVP with def2-SVP on C and H. So were that path's intermediates, and the reactants' complex and the deepest one where the potential binds them by over 34 kJ/mol, in one whole spin. That functional also gave the harmonic vibrations (by finite differences), the dipoles, the Mayer bond orders and the Hirshfeld charges, whose free atoms are spherical, spin-restricted Hartree–Fock ones.", "energies": "Single points on those structures in def2-TZVPD, with no counterpoise correction. ωB97M-V is the main method, and each molecule has the spin that is lowest in it. Open shells are unrestricted, and so is a singlet saddle, pair's complex or molecule with a partly filled d shell, where ωB97X-D3(BJ) finds that lower. Those states were tested for stability only in that functional, from which the others start. The d⁰ molecules of Cr, Ru and Os were tested too, unless a doubt says otherwise, but are taken as open shells only where all four functionals prefer that by 8 kJ/mol or more, since exact exchange favours it. Other singlet molecules are restricted and untested. r²SCAN has no exact exchange, and usually puts barriers too low. Spin–orbit coupling is left out, but for the levels of free O, OH and halogen atoms, which are from separate first-order PBE0 runs in our DFT code.", "thermal_terms": "Ideal gases at 1 bar, of rigid rotors with unscaled harmonic vibrations, each in one conformer. The entropy of modes under about 100 cm⁻¹ is damped by Grimme's formula. All the methods share these terms.", "rates": "Transition-state theory from the free reactants over each saddle, with Eckart's tunnelling. That is in series with their meeting, as hard spheres 5 Å across, and with the products' parting, by detailed balance with such a meeting (or for a single product, with its falling apart at kT/h). They're forward rates, in the limit of high pressure, with any complex in a steady state. An error of 10 kJ/mol changes one eightfold at 300 °C. The shared entropies' error can be tenfold too, and isn't in the spread."}, "known_errors": ["Against measurements on small molecules, ωB97M-V missed three of our five marks. Its reaction enthalpies are off by 7 kJ/mol on average (8%) in 27 cases with no transition metal, which passed, and by 20 (24%) in 14 with one, which missed. Its 16 rates of abstraction are off threefold on average, which passed. Its 12 other rates are off twentyfold, and their changes between like cases by 106%, which missed. The worst are its only two of transition metals: Ti(NMe2)4 with NH3 is ten million times too slow, for no known reason, and Fe(CO)4 with H2, which changes spin, 20,000 times too fast. Its 20 activation energies are off by 7 kJ/mol (42%), which missed. In that order CCSD(T), which lacks that Ti case, is off by 6%, 16%, elevenfold, eightfold and 21%. Four more cases have no calculated rate. Nearly all the rates are of silanes and germanes, and none is of Mo, W, Ru, Rh or Ir, nor of an exchange between centres, a silylation, an addition to an oxo or a transfer of O.", "In 47 random cases with a rate, most of them small, a separate search from other random starts gave one over ten times higher in 1 (2%), by 300,000 times, and over ten times lower in 2.", "DFT refines only the potential's lowest saddle for a stage, unless that fails. "], "molecules": {"RuH2(PF3)3": {"spin": "singlet", "charges_e": ["Ru +0.06"], "dipole_D": 1.02, "symmetry_number": 1}, "Si2H6": {"spin": "singlet", "reacting_bonds": ["Si–Si 2.33 Å, order 0.95"], "charges_e": ["Si +0.20"], "dipole_D": 0.0, "symmetry_number": 6}, "RuH2(SiH3)2(PF3)3": {"spin": "singlet", "reacting_bonds": ["Ru–Si 2.43 Å, order 0.83", "Ru–Si 2.49 Å, order 0.61"], "charges_e": ["Ru -0.01"], "dipole_D": 1.11, "symmetry_number": 1}}, "the_parted_bond_in_the_product": "Si–Si 4.67 Å, order 0.00", "reaction_enthalpy_at_298_K_kJ_mol": {"ωB97M-V": -155.2, "PW6B95-D3(BJ)": -142.8, "PBE0-D3(BJ)": -151.3, "r²SCAN-D4": -147.3, "range": "12.4 kJ/mol, 8% of their mean size", "signs": "agree"}, "of_which_zero_point_kJ_mol": 11.2, "reaction_entropy_at_298_K_J_mol_K": -186.7, "ωB97M-V_reaction_free_energy_at_1_bar_kJ_mol": {"100 °C": -85.1, "200 °C": -65.9, "300 °C": -46.8, "400 °C": -27.7}, "paths": [{"whole_spin": "singlet", "tries": 176, "path": "The lowest found. A lower one may exist.", "stages": [{"saddle_between": "the reactants' complex and the product, by descents on the potential, whose saddle is like this one", "imaginary_mode_cm-1": "397i", "enthalpy_over_the_free_reactants_at_298_K_kJ_mol": {"ωB97M-V": -22.5, "PW6B95-D3(BJ)": -24.7, "PBE0-D3(BJ)": -25.3, "r²SCAN-D4": -21.1, "range": "4.2 kJ/mol, 18% of their mean size", "signs": "agree"}, "of_which_zero_point_kJ_mol": 6.9, "entropy_at_298_K_J_mol_K": -180.5, "parting": ["Si–Si 2.36 Å, order 0.85"], "forming": ["Ru–Si 2.87 Å, order 0.26", "Ru–Si 3.02 Å, order 0.21"], "charge_on_the_first_reactants_atoms_e": 0.03, "structure_Å": "Ru 0.00 0.00 0.00; F -1.23 -2.56 -1.71; P -1.46 -1.61 -0.48; F -2.92 -1.18 -0.81; F -1.79 -2.72 0.57; F 0.97 0.34 -3.15; P -0.01 0.84 -2.04; F -1.34 0.74 -2.85; F 0.23 2.37 -2.19; F -1.22 -0.87 2.94; P -0.17 0.01 2.20; F 1.08 -0.36 3.06; F -0.52 1.37 2.86; H -1.21 0.99 0.10; H 0.85 1.32 0.42; Si 2.26 -1.76 -0.17; H 3.22 -2.22 0.86; H 0.95 -2.30 0.28; H 2.57 -2.33 -1.50; Si 2.97 0.49 -0.19; H 4.36 0.02 -0.53; H 2.66 1.46 -1.26; H 3.08 1.09 1.15"}]}], "rates": {"°C": [100, 200, 300, 400], "log10_rate_constant_cm3_per_molecule_and_s": {"ωB97M-V": [-12.8, -13.3, -13.7, -13.9], "PW6B95-D3(BJ)": [-12.5, -13.1, -13.5, -13.7], "PBE0-D3(BJ)": [-12.4, -13.0, -13.4, -13.7], "r²SCAN-D4": [-13.0, -13.5, -13.8, -14.0], "range": [0.6, 0.5, 0.4, 0.3]}, "ωB97M-V_log10_chance_per_collision": [-3.3, -3.9, -4.3, -4.5], "ωB97M-V_limited_at_300_°C_by": "a saddle", "ωB97M-V_tunnelling_factor_at_the_highest_saddle": [1.0, 1.0, 1.0, 1.0]}, "doubts": ["A single product has to lose its energy in collisions, so at a reactor's low pressure the rate can be far lower, or the product may fall apart in another way.", "Some of these results are doubtful; see the notes after them."], "notes_on_the_results": {"doubts": ["Its highest saddle lies below the free reactants in electronic energy, where transition-state theory overstates the rate. No barrier was sought on the way into the complex before it.", "In the product an atom bridges the metal and a Si (Si–H 1.75 Å, order 0.45), which its formula doesn't show.", "The product's values are for its lowest isomer, whose new ligands are 143° apart. The path may end in a higher isomer that has them side by side, and no way between the two was sought."]}, "run_times": ["search over shapes, conformers and spins, with the learned potential OrbMol-v2, 3 runs (8 to 23 atoms): 16 to 134 s each on 4 vCPUs (AMD EPYC, Intel Xeon).", "ωB97X-D3(BJ) relaxations and vibrations, and single points in four functionals, in PySCF, 3 runs (15 to 23 atoms): 2,512 to 7,818 s each on 32 vCPUs (AMD EPYC).", "ωB97X-D3(BJ) relaxations and vibrations, and single points in four functionals, in PySCF (8 atoms): 60 s on 4 vCPUs (AMD EPYC).", "search for a reaction's path, with the learned potential OrbMol-v2, 2 runs (23 atoms): 929 to 1,243 s each on 16 vCPUs (AMD EPYC).", "ωB97X-D3(BJ) saddle search and vibrations, and single points in four functionals, in PySCF (23 atoms): 6,623 s on 32 vCPUs (Intel Xeon).", "ωB97X-D3(BJ) relaxation of a complex, in PySCF (23 atoms): 4,242 s on 32 vCPUs (AMD EPYC)."]}